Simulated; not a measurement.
{"series": "Adsorption of the methylaluminium chlorides on bare monoclinic ZrO₂(-111)", "what_changes": "the number of Cl", "about": "These values are gathered from the members' own records, and the series may have further members that aren't given here. A pair of members is compared in the methods that have both. The methods disagree on it if two put it in opposite orders, each by more than any stated margin, and it's otherwise too close to tell if one is within that margin. Signs are counted likewise. A percentage is null where the mean size is within the margin. Agreement between methods doesn't show that they're right.", "quantities": [{"quantity": "adsorption energy, in eV", "methods_and_checks": ["Plane-wave PAW DFT, with one adsorbate in a periodic slab's cell. A learned potential proposed the poses, r²SCAN+rVV10 relaxed the best, and the other functionals took its lowest structure, which they relaxed again on metals and left as it was elsewhere, so another form may be lower in them. Each value is for the lowest structure found in which the adsorbate stays whole, counted from the clean slab and the free adsorbate, and is negative for binding. A member that reacted in every start, or in effect in its lowest structure, is missing. Reactions weren't searched for and no barrier was calculated, so a member with no remark on a lower product may be only metastable too. Members can also differ in their cell, as each one's coverage shows, and unlike surfaces in their slab's thickness and in how fully they're ended."], "members": [{"member": "AlMe2Cl", "note": "0.8 per nm²; Al bonded to the surface's O at 1.76 Å; counted from the monomer, though its vapour can be largely dimers; its class is unchecked against measurements", "r²SCAN+rVV10": -2.84, "rev-vdW-DF2": -2.45, "RPBE-D3": -2.28, "HSE06-D3": -3.02, "ωB97M-V": -2.92}, {"member": "AlMeCl2", "note": "0.8 per nm²; Al bonded to the surface's O at 1.75 Å; counted from the monomer, though its vapour can be largely dimers; its class is unchecked against measurements", "r²SCAN+rVV10": -3.33, "rev-vdW-DF2": -2.94, "RPBE-D3": -2.7, "HSE06-D3": -3.53, "ωB97M-V": -3.43}, {"member": "AlCl3", "note": "0.8 per nm²; Al bonded to the surface's O at 1.74 Å; counted from the monomer, though its vapour can be largely dimers; the search also met a lower product of a reaction, at -3.55 eV in r²SCAN+rVV10; its class is unchecked against measurements", "r²SCAN+rVV10": -3.5, "rev-vdW-DF2": -3.09, "RPBE-D3": -2.88, "HSE06-D3": -3.73, "ωB97M-V": -3.61}], "agreement": {"margin": 0.05, "all methods": {"on_each_member's_sign": {"agree": 3, "disagree": 0}, "on_each_pair's_order": {"agree": 3, "disagree": 0}}, "rev-vdW-DF2 against r²SCAN+rVV10": {"on_each_member's_sign": {"agree": 3, "disagree": 0}, "on_each_pair's_order": {"agree": 3, "disagree": 0}, "mean_difference": 0.397, "mean_absolute_difference_as_percent_of_the_mean_size": 12.3, "mean_absolute_difference_in_changes_between_members_as_percent_of_their_mean_size": 3.0}, "RPBE-D3 against r²SCAN+rVV10": {"on_each_member's_sign": {"agree": 3, "disagree": 0}, "on_each_pair's_order": {"agree": 3, "disagree": 0}, "mean_difference": 0.603, "mean_absolute_difference_as_percent_of_the_mean_size": 18.7, "mean_absolute_difference_in_changes_between_members_as_percent_of_their_mean_size": 10.6}, "HSE06-D3 against r²SCAN+rVV10": {"on_each_member's_sign": {"agree": 3, "disagree": 0}, "on_each_pair's_order": {"agree": 3, "disagree": 0}, "mean_difference": -0.203, "mean_absolute_difference_as_percent_of_the_mean_size": 6.3, "mean_absolute_difference_in_changes_between_members_as_percent_of_their_mean_size": 7.6}, "ωB97M-V against r²SCAN+rVV10": {"on_each_member's_sign": {"agree": 3, "disagree": 0}, "on_each_pair's_order": {"agree": 3, "disagree": 0}, "mean_difference": -0.0967, "mean_absolute_difference_as_percent_of_the_mean_size": 3.0, "mean_absolute_difference_in_changes_between_members_as_percent_of_their_mean_size": 4.5}}}]}